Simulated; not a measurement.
{"capacitor": "A film of wurtzite AlN (0001), 8 cation planes thick, at the polar bulk's lattice, between B-ended ZrB₂(0001) electrodes", "model": "It's a periodic stack at 0 K, which starts as one domain with abrupt, coherent interfaces, though the search may move their outermost anions. One slab of the electrode joins the film's top to the next image's bottom, which shorts the capacitor. The cell's area is 8.3 Å², each plane has 1 of the film's cations, and the electrodes are strained onto it. Unless a change is named, the film starts stoichiometric, in whole bilayers. Polarisation is counted from the flat, layered form's, so it points to the metal-polar face.", "method": "Plane-wave PAW DFT in VASP 6.6.1 at 520 eV, with 16 irreducible k-points, Gaussian smearing of 0.15 eV and no spin. For each face the learned potential PET-MAD proposed structures, from a basin-hopping search of the registry and the outermost atoms' places, at one orientation of the electrode. Where it found several low ones, they were ranked by three DFT steps each, in a film of 6 cation planes whose middle was held as in the bulk. The whole stack's atoms and its third cell vector were then relaxed in r²SCAN+rVV10, with PET-MAD proposing the steps. Every other method is a single point on that structure. A barrier is the distance from the Fermi level to the film's band edge, extrapolated to its outermost cations along the straight line of the electrostatic potential at its middle's atoms, whose slope is the field. In a polar (001) fluorite that line is fitted with a tail from each face, which falls to 31% a plane, so its field is the one that the middle would have without the faces' distortions. r²SCAN+rVV10's edges are those of a crystal that repeats the film's middle, on a Γ-centred mesh and without spin–orbit coupling. Each other method's edges are those, moved by its difference from r²SCAN+rVV10 in the bulk. r²SCAN+rVV10, PBEsol, LDA and RPBE, whose gaps are too small, are each self-consistent in the whole stack, as is TASK, whose gap is wider. The values with HSE06's edges keep r²SCAN+rVV10's potential and Fermi level in the stack. Here HSE06 is also self-consistent in the whole stack, electrode included, on a coarser mesh of 6 irreducible k-points. Its difference from r²SCAN+rVV10 on that mesh is added to r²SCAN+rVV10's values on the usual one. A hybrid isn't reliable in metals, so neither HSE06 value is a reference for the other. As a second code, Quantum ESPRESSO 7.5 repeats PBEsol on the same structure and k-points, with PseudoDojo's norm-conserving pseudopotentials at 84 Ry.", "known_errors": "These ideal interfaces miss our marks against measured ones, which are rough, oxidised and full of defects. Our 52 barriers with HSE06's edges are a mean of 0.6 eV (28%) off, counting three that we couldn't calculate as wholly wrong, and their changes between electrodes 0.47 eV (94%), with 71% of signs right. In GaN the Fermi level always came out too near the valence band, by up to 1.2 eV. In our own tests, HSE06 in the whole stack differed from its edges alone by a mean of 0.15 eV, and by up to 0.7 (25%). An electrode twice as thick moved two stacks' barriers by up to 0.07 eV (3%), and Quantum ESPRESSO matched VASP's PBEsol barriers to a mean of 0.01 eV (under 1%). Faces of nearly the same energy can have very different barriers, and the search can miss a lower one. Between HfO₂, Hf₀.₅Zr₀.₅O₂ and ZrO₂ on one electrode, beyond the usual shift between those films, 30% of the barriers differed by over 0.25 eV (14% of their mean), and the worst by 2.5 eV, which can reverse the change on switching. So such a difference may come from the face that was found, and not from the film or electrode.", "numerical_checks": "The relaxation took 3 DFT points, and left a largest force of 0.023 eV/Å. A single point with spin ended with no moment over 0.05 µB. A finer k-mesh moves PBEsol's barriers by up to 0.092 eV (2.2% of its gap), and the voltage across the film from 1.326 to 1.386 V (by 5%).", "the_film's_bulk": {"lattice": "stress-free", "atoms_in_its_cell": 4, "that_cell's_r²SCAN+rVV10_edges_A": [3.101, 3.101, 4.968], "angles_deg": [90.0, 90.0, 120.0], "gaps_eV": {"r²SCAN+rVV10": 4.93, "PBEsol": 4.22, "LDA": 4.32, "RPBE": 4.34, "TASK": 6.01, "HSE06": 5.67}, "the_polar_phase's_r²SCAN+rVV10_polarisation_across_the_film_uC_per_cm2": 135.2, "its_PBEsol_optical_permittivity": 4.7}, "the_electrodes": {"crystal": "AlB₂-type ZrB₂", "face": "B-ended ZrB₂(0001)", "r²SCAN+rVV10_bulk_a_b_c_A": [3.165, 3.165, 3.546], "principal_strains_to_fit_the_film_percent": [-2.0, -2.0], "atomic_planes": 7, "atoms_in_its_first_plane": {"B": 2}}, "outcome_polarised_upwards": "It stays polar, with 102% of the bulk's polarisation across its middle.", "barriers_at_the_bottom_and_top_eV": {"HSE06's edges on r²SCAN+rVV10's line-up": {"for_electrons": [2.19, 3.59], "for_holes": [3.52, 2.12]}, "r²SCAN+rVV10": {"for_electrons": [2.1, 3.5], "for_holes": [2.87, 1.47]}, "PBEsol": {"for_electrons": [1.68, 3.0], "for_holes": [2.59, 1.26]}, "LDA": {"for_electrons": [1.79, 3.08], "for_holes": [2.57, 1.28]}, "RPBE": {"for_electrons": [1.76, 3.1], "for_holes": [2.62, 1.28]}, "TASK": {"for_electrons": [2.85, 4.4], "for_holes": [3.2, 1.66]}, "HSE06 in the whole stack": {"for_electrons": [2.38, 3.72], "for_holes": [3.34, 2.0]}, "PBEsol in Quantum ESPRESSO": {"for_electrons": [1.66, 3.0], "for_holes": [2.59, 1.25]}}, "upward_field_in_the_film_MV_per_cm": {"r²SCAN+rVV10": 8.0, "PBEsol": 7.6, "LDA": 7.4, "RPBE": 7.7, "TASK": 8.8, "HSE06 in the whole stack": 7.7, "PBEsol in Quantum ESPRESSO": 7.7}, "barriers_on_the_coarser_mesh_eV": {"r²SCAN+rVV10": {"for_electrons": [1.94, 3.44], "for_holes": [3.03, 1.53]}, "HSE06": {"for_electrons": [2.22, 3.66], "for_holes": [3.5, 2.06]}}, "run_times": ["search for an interface's structure with the learned potential PET-MAD, 2 runs (19 atoms): 91 to 97 s each on 32 vCPUs (Intel Xeon).", "first relaxation of a capacitor with the learned potential PET-MAD, 3 runs (23 to 27 atoms): 9 to 13 s each on 8 vCPUs (AMD EPYC, Intel Xeon).", "PBEsol single points of a capacitor, and of a crystal that repeats its film's middle, in Quantum ESPRESSO (27 atoms): 137 s on 32 vCPUs (Intel Xeon)."]}